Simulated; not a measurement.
{"subject": "A substitution in water: the Si–O bond of Si(GeH₃)₃–OH, attacked in water by H₃O⁺ (hydrolysis), with 3 further water molecules", "context": "The cluster is a free molecule that stands for one site of SiGe, with no lattice to hold it. The etchant is met in acid baths. Clusters and etchants are crossed systematically, so this needn't be a workable etch, and one step's rate isn't a film's etch rate.", "cluster_smiles": "[GeH3][Si:1]([GeH3])([GeH3])[OH:2]", "etchant_smiles": "[OH3+:3]", "numbered_atoms": "1 is the centre, 2 leaves it, and 3 or an atom like it attacks. Protons on N, O, S and halogens are free to move, so the names are of the starting forms.", "total_charge": 1, "method": {"search": "A learned potential (OrbMol-v2), with a correction for the solvent that we fitted to DFT, searched at random for the complexes, intermediates and saddles, with protons passing directly or by way of the other molecules. It kept only paths on which the named etchant breaks the named bond, though a water may bind the centre too, and which leave the cluster's other bonds whole. So an attack by another of the molecules, on another bond or on a capping group may be faster. Most of that search ran on a quicker network that we taught to copy the potential, which then refined the lowest. All structures are closed shells, so no path by way of radicals, or of the solid's own electrons and holes, was searched.", "structures_and_vibrations": "B3LYP-D4 in PySCF, in a C-PCM continuum of water with SMD's radii (but at least 2 Å for metals), then converged the lowest candidates, followed each saddle downhill to both its ends by relaxations in short steps, and gave the vibrations, by differences of its forces. Its basis is def2-SVP on H to F, and def2-TZVP on heavier atoms without the main groups' f functions, with diffuse functions on N, chalcogens and halogens. Every structure, vibration and energy here is from DFT or beyond. ", "energies": "Final energies are single points by PySCF, in the def2-TZVPD basis with density fitting, in SMD's continuum of water at 25 °C, with SMD18's radii for Br and I and at least 2 Å for each metal. Elements past Kr have def2's scalar-relativistic core potentials, and there is no other relativity, no spin–orbit coupling and no counterpoise correction. The second continuum is C-PCM, with 1.2 times the van der Waals radii (1.32 Å for H, and at least 2.4 Å for metals) and no surface tensions. The values in a vacuum are on the same structures. There most ions with two or more negative charges don't bind their last electrons, which only the basis holds in.", "charges_and_bond_orders": "Charges, Wiberg's bond orders (both in intrinsic atomic orbitals) and frontier levels are ωB97M-V's in SMD. Atoms are numbered by their lines in that point's own structure, and angles are in degrees.", "free_energies": "A free energy adds to each method's energy the zero-point and thermal terms of a rigid rotor and harmonic oscillator, with Grimme's free-rotor entropy for soft modes, at 1 mol/L. Each state is the lowest arrangement that was found for it, with no symmetry number or entropy of conformers, so values are for one bond. Changes of conformer and of hydrogen bonds, the moves of protons away from an intermediate's centre or within the reactants' and products' complexes, and a metal's uptake of water are all taken to be fast.", "barriers_and_rates": "The barrier is the largest rise in free energy along the path, from the separate reactants, their complex, or any intermediate that is reached before that rise's top. B3LYP-D4, with estimated thermal terms, judges which minima off the path are so reached. But where such a minimum seemed deep enough to raise the barrier, and its way in lay within about 30 kJ/mol of that top, ωB97M-V at 25 °C settles it for all methods. Every method's barrier is along the path that is lowest by ωB97M-V, which needn't be its own lowest. Rates are Eyring's, with no tunnelling or recrossing. The continuum is that of pure water at 25 °C at every temperature, which is a rough stand-in for a hot or concentrated bath, and its own entropy is counted in the energy. Bringing molecules together costs a gas's entropy here, so a barrier from the separate reactants probably grows too fast with temperature, by roughly 15 kJ/mol in 100 K, and these rates give no reliable activation energy."}, "known_errors": "These calculations missed their check against measurements, in every method. On 31 measured rates of molecules in water, ωB97M-V's barriers are 13 kJ/mol (17%) off on average, which is over a hundredfold in rate. It orders 49 of 53 clearly different pairs of molecules' rates rightly, but its differences are about as far off as the measured ones are large. Against 19 etch rates of Si, Ge and their compounds, each taken as one site's barrier, it's 27 kJ/mol (30%) off, and orders only 16 of 21 clear pairs rightly, so it doesn't predict selectivities. Its 22 activation energies are 30 kJ/mol (51%) too low on average. No molecule tested an oxidation, fluoride's attack on Si, or any bond of Si or Ge but Si–O, and nothing tested HfO₂, ZrO₂, a low-k film or any III–V compound but AlN. For Si–O bonds, ωB97M-V's barriers are 13 kJ/mol (19%) too high on average for four methylsiloxanes with H₃O⁺ and OH⁻, but 30 (30%) too low against six etch rates of silica. H₃O⁺ has to stay beside the bond, and one of its own few waters attacks, so its barrier is probably higher than in a bath. Water's own path also runs in such a bath, so a barrier above water's doesn't mean that this etchant slows the step. In our own tests, three new searches in place of the one, with an earlier and less thorough way of following them up, moved 102 barriers by 4 kJ/mol (6%) on average, 13 of them by over 10, and by at most 26. Converging and vibrating the structures again in a triple-zeta basis on every atom moved 21 smaller cases' barriers by 1.2 kJ/mol (1.4%) on average, and by at most 4. The forces leave out the grid's response. Adding it, on a finer grid, moved 34 structures' free energies by 0.3 kJ/mol on average (0.4% of a typical barrier), and by at most 3.", "separate_reactants": {"about": "The zero of every level is the cluster alone at 1 mol/L, and the etchant together with its waters at 1 mol/L, each in the continuum.", "cluster": {"centre": "Si2", "centre's_charge": 0.64, "centre's_neighbours": [{"atoms": "Si2–O1", "group": "OH, which leaves", "length_ang": 1.68, "bond_order": 0.74, "charge": -0.9, "hydrogen_bonds_accepted": 0}, {"atoms": "Si2–Ge3", "group": "GeH₃", "length_ang": 2.399, "bond_order": 0.94, "charge": 0.19, "angle_from_the_leaving_atom": 111}, {"atoms": "Si2–Ge4", "group": "GeH₃", "length_ang": 2.391, "bond_order": 0.97, "charge": 0.22, "angle_from_the_leaving_atom": 105}, {"atoms": "Si2–Ge5", "group": "GeH₃", "length_ang": 2.399, "bond_order": 0.94, "charge": 0.19, "angle_from_the_leaving_atom": 111}], "highest_filled_eV": -9.041, "lowest_empty_eV": 0.87}, "etchant_with_its_waters": {"molecules": "H₃O⁺ + 3 H₂O", "highest_filled_eV": -12.24, "imaginary_modes_counted_as_real_per_cm": ["30i"]}}, "mechanism": "associative: the centre takes a new group, and the bond breaks afterwards", "lowest_path_found": [{"point": "the reactants' complex", "molecules": "Ge₃SiH₁₀O + H₃O⁺ + 3 H₂O", "energy_without_thermal_terms_by_ωB97M-V_kJ_per_mol": -38.9, "centre": "Si2", "centre's_charge": 0.6, "centre's_neighbours": [{"atoms": "Si2–O5", "group": "OH, which leaves", "length_ang": 1.692, "bond_order": 0.72, "charge": -0.86, "hydrogen_bonds_accepted": 1}, {"atoms": "Si2–Ge1", "group": "GeH₃", "length_ang": 2.399, "bond_order": 0.95, "charge": 0.21, "angle_from_the_leaving_atom": 109}, {"atoms": "Si2–Ge3", "group": "GeH₃", "length_ang": 2.391, "bond_order": 0.97, "charge": 0.23, "angle_from_the_leaving_atom": 106}, {"atoms": "Si2–Ge4", "group": "GeH₃", "length_ang": 2.398, "bond_order": 0.95, "charge": 0.21, "angle_from_the_leaving_atom": 109}]}, {"point": "saddle 1", "what": "Between the two ends of its descents, Si2–O9 forms and H22 moves from O6 to O5.", "unstable_mode_per_cm": "60i", "that_mode_mostly_changes": ["O6–H22", "Si2–O9", "O5–H22"], "free_energy_at_25_C_kJ_per_mol": {"ωB97M-V": 58.6, "PBE0-D3(BJ)": 61.9, "r²SCAN-D4": 65.6, "LC-ωPBE-D3(BJ)": 58.2, "ωB97M-V in C-PCM": 73.1}, "energy_without_thermal_terms_by_ωB97M-V_kJ_per_mol": -4.2, "note": "By ωB97M-V, with the thermal terms, it lies under a neighbouring minimum, and so is no barrier from that side.", "centre": "Si2", "centre's_charge": 0.52, "centre's_neighbours": [{"atoms": "Si2–O5", "group": "OH₂, which leaves", "length_ang": 1.832, "bond_order": 0.51, "charge": -0.72, "hydrogen_bonds_accepted": 0}, {"atoms": "Si2–Ge1", "group": "GeH₃", "length_ang": 2.392, "bond_order": 0.97, "charge": 0.26, "angle_from_the_leaving_atom": 97}, {"atoms": "Si2–Ge3", "group": "GeH₃", "length_ang": 2.394, "bond_order": 0.97, "charge": 0.24, "angle_from_the_leaving_atom": 101}, {"atoms": "Si2–Ge4", "group": "GeH₃", "length_ang": 2.391, "bond_order": 0.98, "charge": 0.27, "angle_from_the_leaving_atom": 99}, {"atoms": "Si2–O9", "group": "OH₂", "length_ang": 2.493, "bond_order": 0.15, "charge": -0.76, "hydrogen_bonds_accepted": 0, "angle_from_the_leaving_atom": 176}], "other_changing_bonds": [{"atoms": "O5–H22", "length_ang": 1.107, "bond_order": 0.53}, {"atoms": "O6–H22", "length_ang": 1.34, "bond_order": 0.31}]}, {"point": "intermediate 1", "what": "an adduct", "molecules": "Ge₃SiH₁₃O₂⁺ + 3 H₂O", "free_energy_at_25_C_kJ_per_mol": {"ωB97M-V": 61.8, "PBE0-D3(BJ)": 67.4, "r²SCAN-D4": 71.3, "LC-ωPBE-D3(BJ)": 62.2, "ωB97M-V in C-PCM": 73.0}, "energy_without_thermal_terms_by_ωB97M-V_kJ_per_mol": -4.9, "centre": "Si2", "centre's_charge": 0.51, "centre's_neighbours": [{"atoms": "Si2–O5", "group": "OH₂, which leaves", "length_ang": 2.269, "bond_order": 0.23, "charge": -0.73, "hydrogen_bonds_accepted": 0}, {"atoms": "Si2–Ge1", "group": "GeH₃", "length_ang": 2.391, "bond_order": 0.97, "charge": 0.26, "angle_from_the_leaving_atom": 85}, {"atoms": "Si2–Ge3", "group": "GeH₃", "length_ang": 2.393, "bond_order": 0.97, "charge": 0.26, "angle_from_the_leaving_atom": 86}, {"atoms": "Si2–Ge4", "group": "GeH₃", "length_ang": 2.392, "bond_order": 0.97, "charge": 0.24, "angle_from_the_leaving_atom": 83}, {"atoms": "Si2–O7", "group": "OH₂", "length_ang": 1.902, "bond_order": 0.45, "charge": -0.71, "hydrogen_bonds_accepted": 0, "angle_from_the_leaving_atom": 179}]}, {"point": "saddle 2", "what": "Between the two ends of its descents, Si2–O5 breaks and H24 moves from O7 to O6.", "unstable_mode_per_cm": "54i", "that_mode_mostly_changes": ["Si2–O5", "O6–H24"], "free_energy_at_25_C_kJ_per_mol": {"ωB97M-V": 59.6, "PBE0-D3(BJ)": 63.9, "r²SCAN-D4": 66.9, "LC-ωPBE-D3(BJ)": 59.3, "ωB97M-V in C-PCM": 70.8}, "energy_without_thermal_terms_by_ωB97M-V_kJ_per_mol": -2.9, "note": "By ωB97M-V, with the thermal terms, it lies under a neighbouring minimum, and so is no barrier from that side.", "centre": "Si2", "centre's_charge": 0.51, "centre's_neighbours": [{"atoms": "Si2–O5", "group": "OH₂, which leaves", "length_ang": 2.468, "bond_order": 0.16, "charge": -0.76, "hydrogen_bonds_accepted": 0}, {"atoms": "Si2–Ge1", "group": "GeH₃", "length_ang": 2.39, "bond_order": 0.98, "charge": 0.26, "angle_from_the_leaving_atom": 82}, {"atoms": "Si2–Ge3", "group": "GeH₃", "length_ang": 2.392, "bond_order": 0.98, "charge": 0.26, "angle_from_the_leaving_atom": 83}, {"atoms": "Si2–Ge4", "group": "GeH₃", "length_ang": 2.393, "bond_order": 0.97, "charge": 0.24, "angle_from_the_leaving_atom": 80}, {"atoms": "Si2–O7", "group": "OH₂", "length_ang": 1.839, "bond_order": 0.51, "charge": -0.72, "hydrogen_bonds_accepted": 0, "angle_from_the_leaving_atom": 179}], "other_changing_bonds": [{"atoms": "O6–H24", "length_ang": 1.354, "bond_order": 0.29}, {"atoms": "O7–H24", "length_ang": 1.097, "bond_order": 0.54}], "other_imaginary_modes_counted_as_real_per_cm": ["20i"]}, {"point": "the products' complex", "molecules": "Ge₃SiH₁₀O + H₃O⁺ + 3 H₂O", "energy_without_thermal_terms_by_ωB97M-V_kJ_per_mol": -39.0, "centre": "Si2", "centre's_charge": 0.59, "centre's_neighbours": [{"atoms": "Si2–O5", "group": "OH₃, which leaves", "length_ang": 3.707, "bond_order": 0, "charge": -0.6, "hydrogen_bonds_accepted": 0}, {"atoms": "Si2–Ge1", "group": "GeH₃", "length_ang": 2.4, "bond_order": 0.95, "charge": 0.19}, {"atoms": "Si2–Ge3", "group": "GeH₃", "length_ang": 2.391, "bond_order": 0.97, "charge": 0.24}, {"atoms": "Si2–Ge4", "group": "GeH₃", "length_ang": 2.397, "bond_order": 0.96, "charge": 0.22}, {"atoms": "Si2–O7", "group": "OH", "length_ang": 1.693, "bond_order": 0.72, "charge": -0.86, "hydrogen_bonds_accepted": 1}], "imaginary_modes_counted_as_real_per_cm": ["39i"]}], "barrier": {"range_over_the_methods_kJ_per_mol": 11.3, "that_range_as_percent_of_ωB97M-V's_barrier": 18, "by_ωB97M-V_it_runs": "from the separate reactants to intermediate 1", "its_parts_by_ωB97M-V_kJ_per_mol": {"energy_in_a_vacuum": -30.5, "the_continuum": 25.6, "zero_point_energy": 11.0, "thermal_enthalpy": 0.3, "minus_T_times_entropy": 55.4}, "the_same_rise_by_the_structures'_B3LYP-D4_kJ_per_mol": 71.1}, "rates": [{"celsius": 25, "barrier_by_ωB97M-V_kJ_per_mol": 61.8, "log10_of_the_rate_per_second_with_1_mol_per_L_of_etchant": {"ωB97M-V": 2.0, "PBE0-D3(BJ)": 1.0, "r²SCAN-D4": 0.3, "LC-ωPBE-D3(BJ)": 1.9, "ωB97M-V in C-PCM": 0.0}, "log10_of_the_dilute_rate_constant_from_the_separate_reactants_by_ωB97M-V_L_per_mol_s": 2.0}, {"celsius": 80, "barrier_by_ωB97M-V_kJ_per_mol": 71.9, "log10_of_the_rate_per_second_with_1_mol_per_L_of_etchant": {"ωB97M-V": 2.2, "PBE0-D3(BJ)": 1.4, "r²SCAN-D4": 0.8, "LC-ωPBE-D3(BJ)": 2.2, "ωB97M-V in C-PCM": 0.5}}, {"celsius": 160, "barrier_by_ωB97M-V_kJ_per_mol": 86.3, "log10_of_the_rate_per_second_with_1_mol_per_L_of_etchant": {"ωB97M-V": 2.6, "PBE0-D3(BJ)": 1.9, "r²SCAN-D4": 1.4, "LC-ωPBE-D3(BJ)": 2.5, "ωB97M-V in C-PCM": 1.0}}], "starts_in_the_search": 9945, "series": ["Si–OH, with H or GeH₃ on the centre, in which what changes is the number of GeH₃ groups on the centre", "Si(GeH₃)₃–OH with each etchant"], "structures_ang": {"the separate cluster": ["O -1.601 1.310 -0.637", "Si -0.357 0.302 -0.127", "Ge -1.096 -1.977 -0.010", "Ge 0.245 1.088 2.049", "Ge 1.526 0.444 -1.608", "H -1.980 1.153 -1.516", "H -2.286 -2.132 0.962", "H -1.546 -2.491 -1.396", "H 0.051 -2.884 0.485", "H -0.954 1.015 3.019", "H 0.738 2.549 1.998", "H 1.381 0.213 2.617", "H 2.654 -0.492 -1.122", "H 1.140 0.020 -3.042", "H 2.087 1.881 -1.673"], "the reactants' complex": ["Ge 0.819 0.346 -2.149", "Si -0.720 -0.918 -0.811", "Ge -2.949 -0.065 -0.949", "Ge -0.648 -3.221 -1.476", "O -0.257 -0.792 0.811", "O 2.409 -1.005 1.189", "O -0.776 3.254 0.334", "O -0.314 1.450 2.109", "O 2.192 1.385 2.581", "H 0.705 1.865 -1.893", "H 2.269 -0.076 -1.820", "H 0.573 0.100 -3.652", "H -3.466 -0.229 -2.392", "H -3.887 -0.843 -0.002", "H -3.014 1.431 -0.576", "H -1.052 -3.362 -2.958", "H 0.776 -3.793 -1.306", "H -1.613 -4.075 -0.626", "H -0.405 0.564 1.618", "H 2.792 -1.796 1.602", "H 0.702 -0.984 0.991", "H 2.843 -0.930 0.323", "H -1.713 3.210 0.077", "H -0.290 2.999 -0.468", "H -0.501 2.184 1.416", "H 0.688 1.495 2.359", "H 2.408 0.523 2.152", "H 2.430 1.281 3.516"], "saddle 1": ["Ge 1.988 0.650 -0.170", "Si -0.178 0.548 0.841", "Ge -1.752 -1.060 0.022", "Ge -0.351 1.148 3.148", "O -0.844 2.089 0.107", "O -0.935 2.303 -2.328", "O 0.061 0.028 -3.307", "O 1.394 -3.331 -0.075", "O 0.874 -1.471 1.856", "H 2.281 -0.624 -0.985", "H 3.069 0.793 0.919", "H 2.072 1.868 -1.113", "H -1.134 -1.911 -1.111", "H -2.993 -0.339 -0.548", "H -2.202 -2.015 1.144", "H 1.031 1.542 3.704", "H -0.897 -0.034 3.971", "H -1.308 2.350 3.302", "H 0.597 -3.321 -0.630", "H -1.645 2.476 0.504", "H -1.854 2.373 -2.634", "H -0.908 2.197 -0.993", "H -0.577 1.453 -2.719", "H 1.024 0.012 -3.188", "H -0.261 -0.721 -2.778", "H 2.077 -2.927 -0.634", "H 0.302 -1.902 2.511", "H 1.068 -2.173 1.183"], "intermediate 1": ["Ge 1.415 -0.842 -0.947", "Si -0.058 0.557 0.314", "Ge 0.465 2.878 0.570", "Ge -2.302 -0.154 0.739", "O -0.924 1.147 -1.698", "O 0.633 -2.365 2.572", "O 0.698 0.073 1.991", "O -0.797 -3.571 0.615", "O 0.895 2.484 -3.133", "H 2.240 0.014 -1.929", "H 2.384 -1.617 -0.032", "H 0.592 -1.857 -1.768", "H -0.579 3.768 -0.127", "H 1.856 3.186 -0.020", "H 0.491 3.216 2.076", "H -2.389 -0.928 2.070", "H -2.798 -1.067 -0.400", "H -3.241 1.068 0.817", "H -0.284 1.631 -2.293", "H 0.126 -2.828 1.850", "H -1.267 0.407 -2.225", "H 1.522 -2.755 2.559", "H 0.436 0.588 2.774", "H 0.693 -0.946 2.256", "H -1.737 -3.352 0.721", "H -0.564 -3.219 -0.259", "H 1.728 2.001 -2.999", "H 0.762 2.483 -4.094"], "saddle 2": ["Ge 1.375 -0.840 -0.946", "Si -0.029 0.521 0.428", "Ge 0.461 2.857 0.590", "Ge -2.312 -0.141 0.700", "O -0.952 1.182 -1.763", "O 0.684 -2.375 2.593", "O 0.683 0.013 2.046", "O -0.785 -3.566 0.702", "O 0.934 2.537 -3.174", "H 2.156 0.035 -1.945", "H 2.384 -1.632 -0.088", "H 0.514 -1.843 -1.743", "H -0.647 3.705 -0.057", "H 1.803 3.177 -0.096", "H 0.574 3.233 2.083", "H -2.495 -0.907 2.027", "H -2.748 -1.058 -0.461", "H -3.238 1.093 0.714", "H -0.295 1.660 -2.333", "H 0.152 -2.841 1.886", "H -1.257 0.432 -2.297", "H 1.582 -2.741 2.538", "H 0.449 0.528 2.838", "H 0.704 -1.052 2.310", "H -1.718 -3.317 0.805", "H -0.544 -3.242 -0.182", "H 1.756 2.039 -3.038", "H 0.809 2.545 -4.137"], "the products' complex": ["Ge -1.667 1.120 0.450", "Si 0.072 0.652 -1.136", "Ge 1.798 2.305 -1.074", "Ge -0.879 0.482 -3.330", "O 1.479 -1.175 1.766", "O -0.771 -2.286 2.201", "O 0.806 -0.817 -0.727", "O -1.042 -2.788 -0.515", "O 1.707 1.106 2.935", "H -2.411 2.419 0.072", "H -1.112 1.284 1.881", "H -2.695 -0.032 0.472", "H 2.905 1.982 -2.098", "H 1.199 3.684 -1.415", "H 2.450 2.395 0.322", "H 0.200 0.156 -4.384", "H -1.947 -0.633 -3.371", "H -1.556 1.813 -3.719", "H 0.579 -1.608 2.042", "H -1.440 -1.636 2.471", "H -0.995 -2.517 1.268", "H 1.355 -0.990 0.778", "H 1.562 -0.268 2.238", "H 0.193 -1.599 -0.748", "H -1.882 -2.552 -0.942", "H -0.843 -3.686 -0.826", "H 0.817 1.467 3.086", "H 2.114 1.722 2.301"]}, "run_times": ["search by a learned potential (OrbMol-v2) plus a model of solvation (28 atoms): 787 s on 32 vCPUs (AMD EPYC).", "convergence of saddles, with the descents to their ends, by B3LYP-D4 in C-PCM water, in PySCF, 2 runs (28 atoms): 749 to 1,009 s each on 16 vCPUs (AMD EPYC).", "relaxation of the lowest candidates by B3LYP-D4 in C-PCM water, in PySCF, 4 runs (28 atoms): 84 to 1,031 s each on 16 vCPUs (AMD EPYC).", "vibrations by B3LYP-D4 in C-PCM water, in PySCF, 5 runs (28 atoms): 683 to 1,465 s each on 32 vCPUs (AMD EPYC, Intel Xeon).", "search by a learned potential (OrbMol-v2) plus a model of solvation, 2 runs (13 to 15 atoms): 23 to 310 s each on 16 vCPUs (AMD EPYC).", "relaxation of the lowest candidates by B3LYP-D4 in C-PCM water, in PySCF (15 atoms): 36 s on 8 vCPUs (AMD EPYC).", "vibrations by B3LYP-D4 in C-PCM water, in PySCF (15 atoms): 199 s on 16 vCPUs (Intel Xeon).", "relaxation of the lowest candidates by B3LYP-D4 in C-PCM water, in PySCF, 2 runs (3 to 13 atoms): 17 to 107 s each on 4 vCPUs (AMD EPYC).", "vibrations by B3LYP-D4 in C-PCM water, in PySCF, 2 runs (3 to 13 atoms): 7 to 149 s each on 4 vCPUs (AMD EPYC, Intel Xeon).", "search by a learned potential (OrbMol-v2) plus a model of solvation (3 atoms): 10 s on 4 vCPUs (AMD EPYC).", "def2-TZVPD single points in PySCF, in four functionals in SMD water, and in ωB97M-V also in C-PCM and a vacuum, 5 runs (28 atoms): 593 to 688 s each on 8 vCPUs (AMD EPYC, Intel Xeon).", "def2-TZVPD single points in PySCF, in four functionals in SMD water, and in ωB97M-V also in C-PCM and a vacuum, 3 runs (3 to 15 atoms): 18 to 213 s each on 4 vCPUs (AMD EPYC)."]}